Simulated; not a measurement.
{"formula": "Fr2AgSbBr6", "space_group": "Fm-3m", "property": "Bader charges", "method": {"name": "r²SCAN+rVV10, with Bader's analysis of the density", "program": "our DFT code", "known_error": "In our tests on over 100 crystals, our DFT code's and VASP's mean charges of an element differed by 0.01 e in the median, and by about 0.3 e at most, in perchlorates, where our DFT code's match a calculation with all the electrons."}, "notes": ["A Bader charge is not an oxidation state: in a salt it's usually smaller, and in an alloy it also counts how the atoms share the space.", "Our own script averages the atoms' charges, and gives any maximum of the density on a bond between two like atoms of a non-metal or metalloid to those atoms.", "The values leave out spin–orbit coupling.", "The remaining notes are on the crystal's structure and ground state.", "Nearly all the compounds of Fr from which the hull is built are copies of like elements' compounds, so a missing competing phase is likelier than usual.", "r²SCAN+rVV10 puts Cu's and Ag's filled d levels too high, so such a compound's gap is typically 1 to 2 eV too narrow, and can close."], "values": {"mean_charges_e": {"Fr": 0.87, "Ag": 0.55, "Sb": 1.39, "Br": -0.61}, "mean_basin_volumes_Å3": {"Fr": 43.6, "Ag": 18.9, "Sb": 20.1, "Br": 37.0}}, "structure": {"cell": {"a": 11.17}, "sites": [["Fr", "8c", 0.25, 0.25, 0.25], ["Ag", "4a", 0, 0, 0], ["Sb", "4b", 0.5, 0.5, 0.5], ["Br", "24e", 0.2498, 0, 0]], "relaxed_in": "r²SCAN+rVV10", "starting_structure": "a guess, made by putting other elements into another crystal's structure, with its cell estimated from like compounds, by learned potentials and a fit to DFT's volumes"}, "ground_state": {"method": "r²SCAN+rVV10", "program": "our DFT code", "energy_above_hull_meV_per_atom": 0, "magnetic_order": "none"}, "run_times": {"this_property": ["Our DFT code, r²SCAN+rVV10 single point with Bader charges (10 atoms, 5×5×5 k-mesh): 28 s on 4 vCPUs (Intel Xeon)."]}}